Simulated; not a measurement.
{"formula": "Sn2B2O5", "space_group": "P1", "property": "effective masses", "method": {"name": "r²SCAN without spin–orbit coupling or phonons, as the bare bands' conductivity masses, averaged over each edge's carriers at 300 K", "program": "The DFT code and BoltzTraP2 26.3.1", "known_error": "We have no test on bands as narrow as its holes', whose masses depend strongly on the functional, and whose real carriers often hop as small polarons, while in our tests the electrons' masses of 12 semiconductors were 8% off HSE06's."}, "notes": ["A carrier's mass is the harmonic mean over directions.", "The distance to the next band is the least at one k-point, among the states within 0.1 eV of the edge.", "Coordinates of k are in the reciprocal axes of the conventional cell.", "The remaining notes are on the crystal's structure and ground state.", "The gap in r²SCAN is typically 20 to 30% too narrow, by our tests."], "values": {"electron_mass_mₑ": 1.3, "electron_masses_by_direction_mₑ": {"at 17° from the normal to the ac plane": 0.84, "at 2° from the normal to the ab plane": 1.2, "at 14° from a": 3.1}, "electron_density_of_states_mass_mₑ": 1.4, "effective_density_of_conduction_states_at_300_K_per_cm3": 4.3e+19, "conduction_bottom_at": "zone-boundary point k = (0, 0.5, 0)", "distance_to_the_next_conduction_band_eV": 0.98, "hole_mass_mₑ": 5.5, "hole_masses_by_direction_mₑ": {"at 16° from the normal to the ac plane": 3.5, "at 6° from [10−1]": 5.3, "at 12° from [111]": 14}, "hole_density_of_states_mass_mₑ": 8.7, "effective_density_of_valence_states_at_300_K_per_cm3": 6.4e+20, "valence_top_at": "near k = (0.17, −0.19, 0.43)", "distance_to_the_next_valence_band_eV": 0.12}, "structure": {"cell": {"a": 6.851, "b": 7.158, "c": 7.808, "alpha": 76.76, "beta": 77.17, "gamma": 72.99}, "sites": [["Sn", "1a", 0, 0, 0], ["Sn", "1a", 0.003, 0.0504, 0.5154], ["Sn", "1a", 0.1807, 0.5266, 0.3263], ["Sn", "1a", 0.5665, 0.9472, 0.8605], ["Sn", "1a", 0.6698, 0.468, 0.648], ["Sn", "1a", 0.7456, 0.4684, 0.179], ["B", "1a", 0.0379, 0.6313, 0.7962], ["B", "1a", 0.1864, 0.2974, 0.6969], ["B", "1a", 0.1968, 0.3375, 1.0013], ["B", "1a", 0.4974, 0.8446, 0.3984], ["B", "1a", 0.5226, 0.1455, 0.1619], ["B", "1a", 0.533, 0.1466, 0.4837], ["O", "1a", 0.0143, 0.259, 0.0804], ["O", "1a", 0.0453, 0.1679, 0.7296], ["O", "1a", 0.0676, 0.5101, 0.6732], ["O", "1a", 0.1181, 0.5547, 0.9507], ["O", "1a", 0.3061, 0.2517, 0.8409], ["O", "1a", 0.3227, 0.2792, 0.521], ["O", "1a", 0.3335, 0.3052, 0.1322], ["O", "1a", 0.4745, 0.9525, 0.2322], ["O", "1a", 0.5006, 0.6479, 0.4407], ["O", "1a", 0.5268, 0.9387, 0.5238], ["O", "1a", 0.6173, 0.2021, 0.2935], ["O", "1a", 0.6654, 0.1646, 0.6024], ["O", "1a", 0.6719, 0.1241, 0.9962], ["O", "1a", 0.903, 0.4072, 0.4052], ["O", "1a", 0.9259, 0.8256, 0.7657]], "relaxed_in": "r²SCAN", "starting_structure": "a guess, made by putting other elements into another crystal's structure, and relaxing or resizing it with learned potentials"}, "ground_state": {"method": "r²SCAN", "program": "dft", "energy_above_hull_meV_per_atom": 31, "magnetic_order": "none"}, "run_times": {"this_property": ["r²SCAN single point with band energies, 6 runs (27 atoms, 36 k-points): from 12 s (bands at 1 k-point) to 66 s (bands at 291 k-points) on 16 vCPUs (AMD EPYC), summing to 4.5 min.", "BoltzTraP2, band interpolation and Boltzmann transport (27 atoms, 3 bands, 604 irreducible k-points): 7 s on 4 vCPUs (Intel Xeon).", "Together these used 72 vCPU-minutes."]}}